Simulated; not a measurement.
{"material": "amorphous Si₇₄Ta₁₉Al₇ oxynitride with 35% N", "family": "silicate, aluminate and oxynitride glasses", "design": {"Al": 7, "Mg": 0, "Sr": 0, "La": 0, "Y": 0, "Sc": 0, "Ta": 19, "Ti": 0, "nitrogen": 35}, "nominal_atomic_percent": {"Si": 26.88, "Ta": 6.9, "Al": 2.54, "O": 41.39, "N": 22.29}, "method": "One small cell of this glass, which a learned potential quenched from the melt. r²SCAN in the DFT code relaxed the atoms without spin, in a cell whose volume the potential had set, and HSE06 was run on the result. A gap lies between a cell's highest filled and lowest empty levels at Γ, so tail and defect states count. The formation energy is from the elements' crystals and O₂ and N₂ molecules, with no correction. The quench is many orders of magnitude faster than any real melt's, and the glass has no hydrogen or pores, so a deposited film may be denser or lighter. This composition may crystallise, unmix or lose nitrogen when it is really melted.", "check_against_measurements": "None of these values has been checked against measurements.", "atoms_in_the_cell": {"Al": 2, "N": 17, "O": 32, "Si": 21, "Ta": 5}, "shows_crystalline_order": false, "formation_energy_ev_per_atom": -2.164, "r2scan_gap_ev": 2.664, "hse06_gap_ev": 3.632, "relaxation": {"converged": true, "steps": 8, "energy_change_ev": -0.237, "largest_force_left_ev_per_angstrom": 0.071}, "structure_from_the_learned_potential": {"cubic_cell_side_angstrom": 10.131, "positions_angstrom": {"Al": [[4.343, 3.338, 6.75], [3.734, 8.379, 8.162]], "N": [[4.396, 4.965, 5.892], [0.019, 1.992, 1.644], [2.666, 5.364, 3.57], [2.91, 8.134, 1.853], [4.946, 6.952, 7.72], [2.819, 9.908, 4.013], [4.047, 1.796, 5.666], [0.179, 2.863, 7.856], [7.383, 1.418, 2.522], [7.828, 8.9, 3.674], [1.335, 1.469, 5.856], [0.233, 8.6, 0.892], [0.996, 7.507, 3.667], [8.968, 0.51, 7.205], [1.77, 4.108, 5.59], [2.326, 2.47, 3.386], [1.538, 6.162, 1.084]], "O": [[2.87, 3.268, 7.805], [8.124, 1.949, 9.257], [8.274, 6.462, 4.463], [0.183, 4.1, 3.208], [2.322, 7.968, 9.162], [7.873, 8.344, 6.298], [2.241, 3.294, 0.739], [8.965, 1.227, 4.582], [0.229, 9.236, 5.483], [6.134, 0.03, 7.098], [5.795, 7.314, 5.067], [3.814, 5.641, 9.797], [5.924, 2.603, 7.086], [0.857, 5.307, 8.546], [0.024, 10.044, 2.795], [2.122, 0.591, 1.406], [7.989, 3.835, 4.368], [2.461, 6.841, 5.861], [0.238, 0.635, 9.588], [6.371, 0.805, 4.813], [8.515, 4.559, 8.997], [4.617, 0.442, 2.122], [6.893, 5.402, 6.381], [6.648, 9.65, 0.91], [2.975, 9.162, 6.783], [9.348, 4.979, 6.455], [5.91, 4.651, 9.057], [6.07, 7.118, 0.05], [7.827, 3.943, 1.407], [7.508, 8.875, 8.815], [5.84, 2.187, 0.489], [4.774, 9.235, 9.275]], "Si": [[2.719, 1.373, 4.723], [6.201, 8.726, 9.794], [1.58, 2.899, 6.828], [6.075, 0.922, 1.499], [1.638, 3.975, 3.883], [9.943, 0.658, 5.794], [5.475, 6.203, 6.285], [8.132, 5.085, 5.384], [3.238, 9.742, 2.351], [7.624, 9.541, 7.359], [9.704, 4.466, 7.942], [1.756, 7.841, 0.507], [9.492, 1.481, 8.516], [7.632, 0.472, 3.893], [2.895, 5.393, 5.316], [1.696, 2.21, 1.836], [5.253, 6.133, 9.163], [2.136, 6.697, 2.655], [0.31, 0.274, 1.088], [5.604, 1.271, 6.162], [7.36, 7.781, 4.876]], "Ta": [[9.63, 8.298, 2.771], [7.137, 3.444, 9.832], [8.733, 2.957, 2.727], [1.986, 8.606, 5.29], [2.136, 4.908, 9.884]]}}, "structure_relaxed_by_dft": {"cubic_cell_side_angstrom": 10.131, "positions_angstrom": {"Al": [[4.35, 3.337, 6.697], [3.76, 8.412, 8.162]], "N": [[4.374, 4.997, 5.906], [10.125, 1.966, 1.643], [2.647, 5.375, 3.579], [2.946, 8.113, 1.8], [4.977, 6.989, 7.727], [2.794, 9.881, 4.004], [4.086, 1.788, 5.631], [0.185, 2.864, 7.832], [7.348, 1.446, 2.564], [7.844, 8.889, 3.653], [1.359, 1.433, 5.867], [0.26, 8.583, 0.88], [0.996, 7.547, 3.599], [8.95, 0.524, 7.21], [1.777, 4.087, 5.58], [2.31, 2.45, 3.397], [1.531, 6.162, 1.079]], "O": [[2.896, 3.215, 7.784], [8.143, 1.95, 9.273], [8.295, 6.507, 4.469], [0.197, 4.076, 3.158], [2.33, 7.955, 9.128], [7.815, 8.387, 6.302], [2.229, 3.291, 0.771], [8.998, 1.222, 4.571], [0.215, 9.214, 5.532], [6.1, 0.083, 7.192], [5.786, 7.325, 5.058], [3.811, 5.613, 9.765], [5.942, 2.645, 7.054], [0.897, 5.284, 8.549], [9.996, 9.991, 2.731], [2.081, 0.568, 1.426], [8.041, 3.883, 4.364], [2.416, 6.863, 5.831], [0.231, 0.626, 9.58], [6.447, 0.756, 4.891], [8.523, 4.54, 8.984], [4.602, 0.446, 2.129], [6.907, 5.426, 6.371], [6.655, 9.646, 0.941], [2.988, 9.195, 6.778], [9.385, 5.031, 6.457], [5.932, 4.679, 9.082], [6.037, 7.131, 0.083], [7.824, 3.925, 1.407], [7.486, 8.872, 8.835], [5.874, 2.165, 0.48], [4.752, 9.257, 9.325]], "Si": [[2.747, 1.355, 4.716], [6.184, 8.736, 9.815], [1.601, 2.872, 6.825], [6.067, 0.918, 1.51], [1.632, 3.972, 3.871], [9.946, 0.651, 5.811], [5.48, 6.221, 6.281], [8.161, 5.125, 5.393], [3.235, 9.718, 2.349], [7.582, 9.561, 7.384], [9.722, 4.476, 7.938], [1.761, 7.836, 0.466], [9.496, 1.49, 8.513], [7.659, 0.443, 3.904], [2.874, 5.404, 5.326], [1.668, 2.195, 1.853], [5.261, 6.15, 9.166], [2.157, 6.709, 2.633], [0.29, 0.245, 1.072], [5.629, 1.286, 6.185], [7.347, 7.813, 4.869]], "Ta": [[9.611, 8.198, 2.709], [7.14, 3.439, 9.829], [8.709, 2.941, 2.746], [1.977, 8.633, 5.333], [2.138, 4.887, 9.91]]}}, "run_times": ["a learned potential's quench at 7 K/ps in LAMMPS, 4 melts to a run, 4 runs (397 to 402 atoms): 4,023 to 4,203 s each on 4 vCPUs (AMD EPYC).", "a learned potential's quench of 6 small cells in LAMMPS (80 atoms): 396 s on 4 vCPUs (AMD EPYC).", "r²SCAN relaxation, 6 runs (77 to 80 atoms): 32 to 73 s each on 16 vCPUs (Intel Xeon).", "r²SCAN single point, 6 runs (77 to 80 atoms): 6 to 13 s each on 16 vCPUs (AMD EPYC, Intel Xeon).", "HSE06 single point, 6 runs (77 to 80 atoms): 14 to 45 s each on 16 vCPUs (AMD EPYC, Intel Xeon)."]}